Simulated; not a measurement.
{"reaction": "Pt(CH3)2(cod) + O → Pt(CH2)(CH3)(cod) + OH", "what": "Abstraction in the gas: O takes H from C.", "abbreviations": {"cod": "1,5-cyclooctadiene, C8H12"}, "about": "One reaction of two uncharged molecules in the gas. The first is a precursor for atomic layer or chemical vapour deposition, a fragment of one or the product of its earlier exchanges, and the other a co-reactant, etchant, by-product or radical that it may meet. Such reactions run where doses overlap, and are only analogues of those on a surface. The reaction was listed by rule, so the same pair may react faster in another way, and its molecules may never have been made. Each is taken as a monomer, though some, such as BH3 and many of Al's, dimerise. Formulas show which atoms are joined, and no multiple bonds.", "method": {"program": "PySCF 2.15.1, in Gaussian basis sets with density fitting. Elements beyond Kr have scalar-relativistic core potentials, and lighter ones no relativity.", "search": "The learned potential OrbMol-v2 searched each molecule's shapes, conformers and spins. It sought the path from random guesses with the bonds half made, and by drawing the free molecules together, and followed each saddle down on both sides. Isomers of one complex are taken to interconvert freely.", "structures": "The lowest few forms of each molecule and the lowest path's saddles were relaxed in ωB97X-D3(BJ), in def2-TZVP with def2-SVP on C and H. So were that path's intermediates, and the reactants' complex and the deepest one where the potential binds them by over 34 kJ/mol, in one whole spin. That functional also gave the harmonic vibrations (by finite differences), the dipoles, the Mayer bond orders and the Hirshfeld charges, whose free atoms are spherical, spin-restricted Hartree–Fock ones.", "energies": "Single points on those structures in def2-TZVPD, with no counterpoise correction. ωB97M-V is the main method, and each molecule has the spin that is lowest in it. Open shells are unrestricted, and so is a singlet saddle, pair's complex or molecule with a partly filled d shell, where ωB97X-D3(BJ) finds that lower. Those states were tested for stability only in that functional, from which the others start. The d⁰ molecules of Cr, Ru and Os were tested too, unless a doubt says otherwise, but are taken as open shells only where all four functionals prefer that by 8 kJ/mol or more, since exact exchange favours it. Other singlet molecules are restricted and untested. r²SCAN has no exact exchange, and usually puts barriers too low. Spin–orbit coupling is left out, but for the levels of free O, OH and halogen atoms, which are from separate first-order PBE0 runs in our DFT code.", "thermal_terms": "Ideal gases at 1 bar, of rigid rotors with unscaled harmonic vibrations, each in one conformer. The entropy of modes under about 100 cm⁻¹ is damped by Grimme's formula. All the methods share these terms.", "rates": "Transition-state theory from the free reactants over each saddle, with Eckart's tunnelling. That is in series with their meeting, as hard spheres 5 Å across, and with the products' parting, by detailed balance with such a meeting (or for a single product, with its falling apart at kT/h). They're forward rates, in the limit of high pressure, with any complex in a steady state. An error of 10 kJ/mol changes one eightfold at 300 °C. The shared entropies' error can be tenfold too, and isn't in the spread."}, "known_errors": ["Against measurements on small molecules, ωB97M-V missed three of our five marks. Its reaction enthalpies are off by 7 kJ/mol on average (8%) in 27 cases with no transition metal, which passed, and by 20 (24%) in 14 with one, which missed. Its 16 rates of abstraction are off threefold on average, which passed. Its 12 other rates are off twentyfold, and their changes between like cases by 106%, which missed. The worst are its only two of transition metals: Ti(NMe2)4 with NH3 is ten million times too slow, for no known reason, and Fe(CO)4 with H2, which changes spin, 20,000 times too fast. Its 20 activation energies are off by 7 kJ/mol (42%), which missed. In that order CCSD(T), which lacks that Ti case, is off by 6%, 16%, elevenfold, eightfold and 21%. Four more cases have no calculated rate. Nearly all the rates are of silanes and germanes, and none is of Mo, W, Ru, Rh or Ir, nor of an exchange between centres, a silylation, an addition to an oxo or a transfer of O.", "In 47 random cases with a rate, most of them small, a separate search from other random starts gave one over ten times higher in 1 (2%), by 300,000 times, and over ten times lower in 2.", "DFT refines only the potential's lowest saddle for a stage, unless that fails. "], "molecules": {"Pt(CH3)2(cod)": {"spin": "singlet", "reacting_bonds": ["C–H 1.10 Å, order 0.96"], "charges_e": ["Pt +0.36", "C -0.27"], "dipole_D": 3.82, "symmetry_number": 2}, "O": {"spin": "triplet", "dipole_D": 0.0, "symmetry_number": 1}, "Pt(CH2)(CH3)(cod)": {"spin": "doublet", "charges_e": ["Pt +0.35"], "dipole_D": 3.78, "symmetry_number": 1}, "OH": {"spin": "doublet", "reacting_bonds": ["O–H 0.98 Å, order 0.99"], "charges_e": ["O -0.17"], "dipole_D": 1.75, "symmetry_number": 1}}, "reaction_enthalpy_at_298_K_kJ_mol": {"ωB97M-V": -24.8, "PW6B95-D3(BJ)": -25.3, "PBE0-D3(BJ)": -32.4, "r²SCAN-D4": -51.1, "range": "26.3 kJ/mol, 79% of their mean size", "signs": "agree"}, "of_which_zero_point_kJ_mol": -12.3, "reaction_entropy_at_298_K_J_mol_K": 30.1, "ωB97M-V_reaction_free_energy_at_1_bar_kJ_mol": {"100 °C": -36.2, "200 °C": -39.5, "300 °C": -43.0, "400 °C": -46.4}, "paths": [{"whole_spin": "triplet", "tries": 280, "path": "The lowest found. A lower one may exist.", "stages": [{"saddle_between": "the reactants' complex and the products' complex, by descents on the potential, whose saddle is like this one", "imaginary_mode_cm-1": "1828i", "enthalpy_over_the_free_reactants_at_298_K_kJ_mol": {"ωB97M-V": -5.2, "PW6B95-D3(BJ)": -16.8, "PBE0-D3(BJ)": -19.2, "r²SCAN-D4": -57.9, "range": "52.7 kJ/mol, 213% of their mean size", "signs": "agree"}, "of_which_zero_point_kJ_mol": -9.7, "entropy_at_298_K_J_mol_K": -128.4, "parting": ["C–H 1.29 Å, order 0.56"], "forming": ["O–H 1.25 Å, order 0.43"], "other_bonds_between_the_two": ["Pt–O 2.28 Å, order 0.60", "C–O 2.31 Å, order 0.13"], "charge_on_the_first_reactants_atoms_e": 0.31, "spin_on_them": 0.98, "structure_Å": "Pt 0.00 0.00 0.00; C 1.31 0.23 -1.55; H 0.92 0.29 -2.58; H 2.27 -0.30 -1.49; H 1.50 1.43 -1.12; C -1.45 0.71 -1.26; H -1.12 1.67 -1.69; H -1.60 -0.02 -2.08; H -2.41 0.86 -0.75; C -1.46 -0.66 1.56; H -2.39 -0.82 0.99; C -1.10 0.65 1.82; H -1.76 1.44 1.44; C -0.05 1.13 2.79; H -0.51 1.27 3.79; H 0.27 2.12 2.44; C 1.19 0.22 2.90; H 1.02 -0.60 3.61; H 2.01 0.82 3.33; C 1.65 -0.34 1.57; H 2.49 0.17 1.10; C 1.27 -1.56 1.05; H 1.88 -1.96 0.23; C 0.29 -2.54 1.66; H 0.81 -3.19 2.39; H -0.06 -3.20 0.85; C -0.94 -1.87 2.32; H -0.72 -1.59 3.36; H -1.74 -2.62 2.39; O 1.04 2.02 -0.13"}], "lowest_complexes_found": [{"what": "the products' complex", "enthalpy_over_the_free_reactants_at_298_K_kJ_mol": {"ωB97M-V": -92.1, "PW6B95-D3(BJ)": -89.4, "PBE0-D3(BJ)": -94.1, "r²SCAN-D4": -132.5, "range": "43.1 kJ/mol, 42% of their mean size", "signs": "agree"}, "entropy_at_298_K_J_mol_K": -103.2, "parting": ["C–H 2.77 Å, order 0.00"], "forming": ["O–H 0.97 Å, order 0.96"], "other_bonds_between_the_two": ["Pt–O 2.16 Å, order 0.75"], "charge_on_the_first_reactants_atoms_e": 0.4, "spin_on_them": 1.66}, {"what": "the reactants' complex", "enthalpy_over_the_free_reactants_at_298_K_kJ_mol": {"ωB97M-V": -73.8, "PW6B95-D3(BJ)": -76.0, "PBE0-D3(BJ)": -75.8, "r²SCAN-D4": -108.5, "range": "34.7 kJ/mol, 42% of their mean size", "signs": "agree"}, "entropy_at_298_K_J_mol_K": -116.4, "parting": ["C–H 1.10 Å, order 0.94"], "forming": ["O–H 2.74 Å, order 0.00"], "other_bonds_between_the_two": ["Pt–O 2.10 Å, order 0.74"], "charge_on_the_first_reactants_atoms_e": 0.28, "spin_on_them": 0.72}]}], "rates": {"°C": [100, 200, 300, 400], "log10_rate_constant_cm3_per_molecule_and_s": {"ωB97M-V": [-12.4, -12.3, -12.3, -12.2], "PW6B95-D3(BJ)": [-10.8, -11.1, -11.2, -11.3], "PBE0-D3(BJ)": [-10.5, -10.8, -11.0, -11.1], "r²SCAN-D4": [-9.2, -9.2, -9.2, -9.2], "range": [3.2, 3.1, 3.1, 3.0]}, "ωB97M-V_log10_chance_per_collision": [-3.1, -3.1, -3.1, -3.1], "ωB97M-V_limited_at_300_°C_by": "a saddle", "ωB97M-V_tunnelling_factor_at_the_highest_saddle": [1.0, 1.0, 1.0, 1.0]}, "run_times": ["search over shapes, conformers and spins, with the learned potential OrbMol-v2, 2 runs (28 to 29 atoms): 115 to 180 s each on 16 vCPUs (AMD EPYC).", "ωB97X-D3(BJ) relaxations and vibrations, and single points in four functionals, in PySCF, 2 runs (28 to 29 atoms): 2,460 to 5,111 s each on 8 vCPUs (AMD EPYC).", "ωB97X-D3(BJ) relaxations and vibrations, and single points in four functionals, in PySCF, 2 runs (1 to 2 atoms): 5 to 7 s each on 4 vCPUs (AMD EPYC).", "search over shapes, conformers and spins, with the learned potential OrbMol-v2 (2 atoms): 9 s on 4 vCPUs (Intel Xeon).", "search for a reaction's path, with the learned potential OrbMol-v2, 2 runs (30 atoms): 2,217 to 2,433 s each on 16 vCPUs (AMD EPYC).", "ωB97X-D3(BJ) saddle search and vibrations, and single points in four functionals, in PySCF (30 atoms): 5,145 s on 16 vCPUs (AMD EPYC).", "ωB97X-D3(BJ) relaxation of a complex, its vibrations, and single points in four functionals, in PySCF, 2 runs (30 atoms): 3,903 to 5,087 s each on 16 vCPUs (AMD EPYC)."]}